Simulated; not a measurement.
{"property": "cleavage", "host": "SiO2", "host_structure": "rutile-type", "plane": "(1 0 1)", "series": ["The cleavage of rutile-type SiO2", "The cleavage of rutile-type crystals on (1 0 1)"], "definition": "The work of separation is the energy to part the crystal at a cut, per unit area, and so is the sum of the two new faces' energies. The rigid one moves the two sides apart with no atom relaxed, and the traction is its slope with the opening. The cut is the one with the lowest relaxed work that was found in the plane's own cell, and the lowest work also counts any wider cell that was searched. Griffith's toughness is the stress intensity at which a sharp mode-I crack on this plane releases the lowest work, by anisotropic elasticity in plane strain. It is given as a range over the directions of the crack's front. It leaves out lattice trapping and plastic flow, so a ductile metal's real toughness is far higher. The z axis is the plane's normal, so a slab's upper face is (1 0 1).", "method": "r²SCAN in VASP 6.6.1 (a patched build), on 42 atoms that are 15.8 Å thick, in a cell of 4.19 × 4.96 Å, with about 12.5 Å of vacuum once they're apart. The learned potential PET-MAD ranked 21 cuts of the plane's own cell, and searched the lowest for other forms, in 74 relaxations from shakes and bursts of heat. It searched 3 doubled cells likewise, for reconstructions and stepped cuts, in 2848 more. r²SCAN then relaxed the starts that are listed, and every value and structure here is DFT's. No atom was added or removed, and a reconstruction of a longer period would be missed. Forms in which N or O pairs as in a molecule were left out, where there was any other. Proposed forms in which a layer peels off were left out, since in a metastable crystal they begin another phase. So were clean faces on which the search's heat or hard shakes had put an atom on another element's site, or sunk one metal below another, which takes diffusion. The slab's middle, with 10 of its atoms, was held as in the crystal. The rest was relaxed on 12 k-points, and the energy is on 32 k-points, with Gaussian smearing of 0.07 eV and, where its faces differ, a dipole correction. A relaxation had that only if the slab has a gap and its two vacuum levels differ by over 1 eV. The closed cell has the same points in the plane, and its cut was opened by lengthening its third vector. All values are from plane waves to 600 eV and the PAW datasets Si and O_GW_new. Stresses were corrected for the basis's Pulay stress. Moments, parallel on each face, were tried on the atoms that lose bonds, in the rigid cut and in any low slab with a gap under 0.6 eV. A magnetic state is given if it's over 4 meV lower, so where moments are just setting in, a traction can be too high by a few per cent of the peak. PBEsol and r²SCAN+rVV10 repeated the key energies, and the traction at r²SCAN's peak, as single points on its structures, strained to their own lattices, but for r²SCAN+rVV10, which is on r²SCAN's. HSE06 repeated the relaxed work on the unstrained structures and 12 k-points, with r²SCAN's change to the finer mesh added. The other functionals had the starting moments of r²SCAN's magnetic states, and tried no others. Bader's charges are from critic2. Neighbours are listed out to 2.15 Å, or to 1.22 times the nearest one's distance if that is more, and gaps are those on the k-mesh. There is no spin–orbit coupling, zero-point motion or temperature.", "known_errors": "On the cases calculated so far, the main method missed its check against published measurements, most of them taken from abstracts or at second hand: Griffith's toughness was off by 31% (0.18 MPa√m) at the median of 37 measured planes of brittle crystals, and too low in 25, and the order was right in 92% of the pairs whose measurements differ by over 30%. The plane of lowest toughness was one that is seen to cleave most readily in 36 of 47 crystals. In a sample of planes, a finer k-mesh or a thicker slab moved the work by under 1%, but by 3% where a face reconstructs deeply. Single points in a second code, our DFT code, on the same structures gave most works within 2%, and all within about 4%. With dispersion a slab still attracts its images: twice the vacuum raised such functionals' works by up to 0.013 J/m², which is 3% of a layered crystal's. A harder search of the wider cells was then added wherever a wider form competes, except in metallic elements, but such a plane may have a still lower one. The traction is that of the cut of the lowest rigid work, and on the learned potential another cut's peak is over 10% lower in 4% of planes.", "doubts": ["Some of these results are doubtful; see the notes after them."], "rigid_work_of_separation_J_per_m2": {"r2SCAN": 6.94, "PBEsol": 6.6, "r2SCAN+rVV10": 7.47}, "relaxed_work_of_separation_J_per_m2": {"r2SCAN": 4.17, "PBEsol": 3.96, "r2SCAN+rVV10": 4.79, "HSE06": 3.77}, "agreement_on_the_lowest_work": "The methods span 1.18 J/m², or 49% of their mean size.", "peak_traction_GPa": {"r2SCAN": 65.4, "PBEsol": 62.2, "r2SCAN+rVV10": 66.7}, "agreement_on_the_traction": "The methods span 4.5 GPa, or 7% of their mean size.", "opening_at_the_peak_r2SCAN_ang": 0.41, "cut": {"bonds_broken_in_the_cell": "4 Si–O of 1.76 Å", "outermost_atoms": "2 O on both faces", "gap_between_its_atomic_planes_ang": 0.87, "bonds_broken_per_nm2": 19.2, "rigid_work_per_broken_bond_r2SCAN_eV": 2.25}, "perfect_crystal_r2SCAN": {"space_group": "P4_2/mnm (136)", "conventional_cell_to_which_the_indices_refer": {"a_ang": 4.186, "c_ang": 2.67}, "gap_eV": 6.51, "atoms": [{"element": "O", "neighbours_ang": "2 Si at 1.760, 1 Si at 1.813", "bader_charge_e": -1.64}, {"element": "Si", "neighbours_ang": "4 O at 1.760, 2 O at 1.813", "bader_charge_e": 3.28}]}, "rigid_opening_r2SCAN": {"columns": ["opening_ang", "energy_J_per_m2", "traction_GPa", "gap_eV"], "rows": ["0 | 0.0 | 0.0 | 6.51", "0.15 | 0.384 | 45.2 | 6.2", "0.3 | 1.218 | 62.7 | 5.69", "0.41 | 1.928 | 65.4 | 5.23", "0.45 | 2.188 | 65.0 | 5.06", "0.6 | 3.128 | 59.5 | 4.44", "0.8 | 4.201 | 47.4 | 3.72", "1.05 | 5.183 | 31.7 | 3.05", "1.4 | 5.997 | 16.4 | 2.47", "1.9 | 6.532 | 6.74 | 2.1", "2.6 | 6.806 | 2.2 | 1.94", "3.6 | 6.911 | 0.45 | 1.93", "apart | 6.936 | – | 1.97"]}, "starts_on_the_coarser_mesh_r2SCAN": [{"start": "the rigid cut", "work_J_per_m2": 4.32}, {"start": "the potential's lowest", "work_J_per_m2": 4.17, "ended": "as the one given"}, {"start": "a shake of the best", "work_J_per_m2": 4.17}, {"start": "the potential's lowest", "cells": 2, "cut": "another, which is stepped", "work_J_per_m2": 3.76}, {"start": "the potential's lowest", "cells": 2, "work_J_per_m2": 3.95}, {"start": "a shake of the best", "cells": 2, "cut": "another, which is stepped", "work_J_per_m2": 3.76}, {"start": "the potential's lowest", "cells": 2, "cut": "another, which is stepped", "ended": "as the one given"}, {"start": "a shake of the best", "cells": 2, "cut": "another, which is stepped"}], "relaxed_slab_r2SCAN": {"slab_gap_eV": 6.0, "ionisation_energy_of_the_highest_filled_level_which_may_be_a_surface_state_eV": 8.77, "outermost_atoms_of_either_face": [{"element": "O", "depth_ang": 0.0, "moved_outwards_ang": 0.26, "moved_sideways_ang": 0.79, "neighbours_ang": "2 Si at 1.648", "bader_charge_e": -1.58}, {"element": "O", "depth_ang": 0.08, "moved_outwards_ang": 0.18, "moved_sideways_ang": 0.4, "neighbours_ang": "2 Si at 1.624", "bader_charge_e": -1.58}, {"element": "Si", "depth_ang": 0.96, "moved_outwards_ang": -0.01, "moved_sideways_ang": 0.22, "neighbours_ang": "1 O at 1.626, 1 O at 1.647, 1 O at 1.748, 1 O at 1.770, 1 O at 1.795", "bader_charge_e": 3.23}, {"element": "Si", "depth_ang": 0.97, "moved_outwards_ang": -0.03, "moved_sideways_ang": 1.97, "neighbours_ang": "1 O at 1.621, 1 O at 1.648, 2 O at 1.753, 1 O at 1.843", "bader_charge_e": 3.23}, {"element": "O", "depth_ang": 1.59, "moved_outwards_ang": 0.05, "moved_sideways_ang": 0.21, "neighbours_ang": "1 Si at 1.795, 1 Si at 1.805, 1 Si at 1.843", "bader_charge_e": -1.63}], "structure": {"cell_ang": [[4.186, 0.0, 0.0], [0.0, 4.965, 0.0], [0.0, 0.0, 27.4]], "atoms_ang": ["O -2.774 2.075 6.072", "O -2.669 -0.400 5.993", "Si 1.960 -1.654 6.967", "Si -2.175 0.846 6.952", "O -1.247 -0.428 7.757", "O -1.016 2.063 7.580", "O -3.060 0.866 8.459", "O -3.184 -1.623 8.430", "Si -0.026 -2.870 9.089", "Si -2.079 -0.372 9.275", "O -1.202 -1.763 9.903", "O -0.871 0.736 9.901", "O -2.932 -0.460 10.753", "O -3.346 -2.939 10.710", "Si -0.007 -4.292 11.438", "Si -2.090 -1.851 11.436", "O -1.282 -3.226 12.130", "O -0.811 -0.743 12.130", "O -2.904 -1.857 13.002", "O -3.375 -4.340 13.002", "Si 0.000 -5.742 13.692", "Si -2.093 -3.259 13.692", "O -1.282 -4.661 14.381", "O -0.811 -2.179 14.381", "O -2.904 -3.293 15.253", "O -3.375 -5.775 15.253", "Si 0.007 -7.191 15.945", "Si -2.096 -4.667 15.947", "O -1.254 -6.058 16.630", "O -0.839 -3.579 16.673", "O -2.984 -4.755 17.480", "O -3.315 -7.254 17.483", "Si 0.027 -8.613 18.294", "Si -2.107 -6.147 18.108", "O -1.126 -7.385 18.924", "O -1.002 -4.895 18.953", "O -2.939 -6.090 19.626", "O -3.170 -8.582 19.803", "Si -1.960 -9.830 20.417", "Si -2.011 -7.364 20.431", "O -1.411 -8.593 21.311", "O -1.517 -6.119 21.390"]}}, "slab_in_the_wider_cell_r2SCAN": {"cell": "4.96 × 8.37 Å", "sort": "a stepped cut, which shares the atoms otherwise between the sides", "slab_gap_eV": 5.65, "ionisation_energy_of_the_highest_filled_level_which_may_be_a_surface_state_eV": {"upper_face": 7.54, "lower_face": 8.2}, "outermost_atoms_of_the_upper_face": [{"element": "O", "depth_ang": 0.0, "neighbours_ang": "1 Si at 1.615, 1 Si at 1.645", "bader_charge_e": -1.62}, {"element": "O", "depth_ang": 0.12, "neighbours_ang": "1 Si at 1.615, 1 Si at 1.638", "bader_charge_e": -1.61}, {"element": "O", "depth_ang": 0.25, "neighbours_ang": "1 Si at 1.618, 1 Si at 1.629", "bader_charge_e": -1.62}, {"element": "O", "depth_ang": 0.4, "neighbours_ang": "2 Si at 1.621", "bader_charge_e": -1.62}, {"element": "O", "depth_ang": 0.41, "neighbours_ang": "1 Si at 1.628, 1 Si at 1.640", "bader_charge_e": -1.62}], "outermost_atoms_of_the_lower_face": [{"element": "O", "depth_ang": 0.0, "neighbours_ang": "1 Si at 1.600, 1 Si at 1.611", "bader_charge_e": -1.63}, {"element": "O", "depth_ang": 0.01, "neighbours_ang": "1 Si at 1.611, 1 Si at 1.625", "bader_charge_e": -1.62}, {"element": "O", "depth_ang": 0.2, "neighbours_ang": "1 Si at 1.609, 1 Si at 1.624", "bader_charge_e": -1.62}, {"element": "Si", "depth_ang": 0.54, "neighbours_ang": "3 O at 1.612, 1 O at 1.625", "bader_charge_e": 3.26}, {"element": "Si", "depth_ang": 0.65, "neighbours_ang": "2 O at 1.605, 1 O at 1.624, 1 O at 1.637", "bader_charge_e": 3.26}], "structure": {"cell_ang": [[0.0, 4.965, 0.0], [-8.372, 0.0, 0.0], [0.0, 0.0, 29.1]], "atoms_ang": ["O -1.516 -1.132 6.665", "O -0.577 1.350 6.665", "O 2.671 0.631 6.469", "O 3.838 1.586 8.615", "O -3.134 0.991 6.463", "O -3.252 -1.485 9.425", "O 2.441 -0.896 8.615", "O 1.042 -1.492 6.464", "Si -0.290 -2.097 7.115", "Si -1.803 0.386 7.115", "Si 3.852 -3.352 7.000", "Si 2.428 -0.869 7.000", "O -0.212 -2.047 8.749", "O -0.884 0.662 10.807", "O 3.609 -1.851 6.470", "O 3.417 0.722 10.747", "O -1.881 0.434 8.749", "O -3.344 -2.920 11.564", "O 1.251 -0.438 11.564", "O 1.159 -3.967 9.425", "Si -0.026 -3.012 10.071", "Si -2.068 -0.530 10.071", "Si 4.122 -2.636 10.043", "Si 2.157 -0.153 10.043", "O -1.209 -1.821 10.808", "O -0.811 -0.743 13.002", "O 2.862 -1.761 10.747", "O 3.375 -0.743 13.002", "O -2.896 -0.428 11.636", "O -3.375 -4.340 13.875", "O 1.282 -1.857 13.875", "O 0.803 -2.911 11.636", "Si -0.011 -4.314 12.324", "Si -2.083 -1.831 12.325", "Si 4.205 -4.303 12.300", "Si 2.075 -1.821 12.300", "O -1.282 -3.225 13.002", "O -0.811 -2.178 15.253", "O 2.904 -3.225 13.002", "O 3.375 -2.178 15.253", "O -2.904 -1.857 13.875", "O -3.375 -5.775 16.126", "O 1.282 -3.293 16.126", "O 0.811 -4.340 13.875", "Si 0.000 -5.742 14.564", "Si -2.093 -3.259 14.564", "Si 4.186 -5.742 14.564", "Si 2.093 -3.259 14.564", "O -1.282 -4.661 15.253", "O -0.833 -3.549 17.483", "O 2.904 -4.661 15.253", "O 3.417 -3.676 17.483", "O -2.904 -3.293 16.126", "O -3.429 -7.222 18.374", "O 1.353 -4.709 18.370", "O 0.811 -5.775 16.126", "Si -0.028 -7.216 16.835", "Si -1.991 -4.586 16.843", "Si 4.169 -7.198 16.784", "Si 2.117 -4.733 16.777", "O -1.278 -6.051 17.562", "O 1.507 -5.728 20.623", "O 2.878 -6.162 17.469", "O 3.593 -5.252 19.640", "O -2.811 -4.639 18.462", "O -3.619 -8.195 20.573", "O 1.066 -4.663 22.815", "O 0.760 -7.051 18.437", "Si 1.012 -8.399 19.325", "Si -2.298 -6.157 18.890", "Si 4.139 -8.732 19.137", "Si 2.241 -6.089 19.148", "O -0.021 -8.672 20.486", "O -1.480 -4.921 22.411", "O 2.557 -7.790 19.656", "O 3.545 -4.454 22.409", "O -1.737 -6.375 20.348", "O -3.055 -7.105 22.694", "O 2.811 -6.947 22.400", "O -0.523 -7.406 22.569", "Si -0.206 -8.925 22.109", "Si -1.734 -6.469 22.015", "Si 4.070 -7.927 22.024", "Si 2.292 -5.449 22.050"]}}, "notes_on_the_results": {"doubts": ["The wider slab's relaxation reaches its held middle, whose bonds changed by up to 8.2% and whose forces reach 0.6 eV/Å. So a thicker slab may give a lower work."]}, "run_times": ["r²SCAN relaxation of the crystal, in VASP (6 atoms): 101 s on 16 vCPUs (AMD EPYC).", "a search of cuts and their faces on the learned potential PET-MAD (42 atoms): 326 s on 16 vCPUs (AMD EPYC).", "r²SCAN relaxation of a slab, in VASP, 7 runs (42 to 84 atoms): 288 to 5,819 s each on 32 vCPUs (AMD EPYC, Intel Xeon).", "r²SCAN relaxation of a slab, from a shake, in VASP, 3 runs (42 to 84 atoms): 1,252 to 3,214 s each on 32 vCPUs (AMD EPYC).", "r²SCAN single point of the closed cell, in VASP, 2 runs (42 atoms): 98 to 147 s each on 32 vCPUs (AMD EPYC, Intel Xeon).", "r²SCAN single point of a slab, in VASP, 7 runs (42 to 84 atoms): 102 to 1,948 s each on 32 vCPUs (AMD EPYC, Intel Xeon).", "r²SCAN single point of a partly opened cut, in VASP, 11 runs (42 atoms): 116 to 223 s each on 32 vCPUs (AMD EPYC).", "PBEsol relaxation of the crystal, in VASP (6 atoms): 21 s on 16 vCPUs (AMD EPYC).", "PBEsol single point of the closed cell, in VASP (42 atoms): 66 s on 32 vCPUs (AMD EPYC).", "PBEsol single point of a slab, in VASP, 4 runs (42 to 84 atoms): 201 to 712 s each on 32 vCPUs (AMD EPYC, Intel Xeon).", "PBEsol single point of a partly opened cut, in VASP (42 atoms): 78 s on 32 vCPUs (AMD EPYC).", "r²SCAN+rVV10 single point of the closed cell, in VASP (42 atoms): 185 s on 32 vCPUs (AMD EPYC).", "r²SCAN+rVV10 single point of a slab, in VASP, 4 runs (42 to 84 atoms): 236 to 1,675 s each on 32 vCPUs (AMD EPYC, Intel Xeon).", "r²SCAN+rVV10 single point of a partly opened cut, in VASP (42 atoms): 221 s on 32 vCPUs (AMD EPYC).", "HSE06 single point of the closed cell, in VASP (42 atoms): 744 s on 32 vCPUs (Intel Xeon).", "HSE06 single point of a slab, in VASP, 3 runs (42 to 84 atoms): 2,684 to 7,201 s each on 32 vCPUs (AMD EPYC, Intel Xeon).", "a search of faces in a wider cell on the learned potential PET-MAD, 7 runs (84 atoms): 2,820 to 12,817 s each on 16 vCPUs (AMD EPYC).", "r²SCAN phonons and stiffness of the unstrained crystal, in VASP (24 atoms): 247 s on 32 vCPUs (AMD EPYC)."]}